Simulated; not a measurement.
{"property": "nucleation of a metal on a surface: a small cluster, flat against heaped", "metal": "Pt", "atoms": 3, "substrate": "monolayer 1T-PtSe₂", "series": ["Pt clusters on monolayer 1T-PtSe₂, by the number of atoms", "Clusters of 3 atoms on monolayer 1T-PtSe₂, by the metal", "Clusters of 3 Pt atoms, by the substrate"], "slab": "It's one free-standing layer. Its cell has 48 atoms.", "method": "Plane-wave PAW DFT, with a dipole correction, a 2×2 k-mesh and 0.03 eV of Gaussian smearing, from which the energies are extrapolated to none. r²SCAN+rVV10 (cutoff 570 eV) chose the structures. PBEsol (420 eV) and rev-vdW-DF2 (420 eV) relaxed those again wherever they give a value, with no wider search. Each of these has its own lattice constant. In the DFT code each final energy had a search for lower electronic states with collinear spins, which doesn't try every magnetic order. There is no spin–orbit, zero-point or thermal term, and no vibrations were calculated. The free atom is in each method's lowest state, which needn't be the real atom's.", "search": "The learned potentials PET-MAD-S v1.6.0 and PET-OMat-S v1.0.0 (with D3) and a third one relaxed 370 random, grown and altered starts, and any that split or came within 4.3 Å of its periodic image was dropped. r²SCAN+rVV10 at 450 eV on a 1×1 k-mesh shifted off Γ began to relax 22 of their low structures, and went on with 8, of which 3 had the full settings. A potential also chose some of the relaxations' steps, but every structure here ends on DFT's own forces (at most 0.06 eV/Å, or 0.08 in the other relaxed methods).", "definitions": "A cluster is heaped if an atom sits on top of others, or stands over 1.2 Å above one and clearly further from the slab, so an upright one counts. Any other is called flat, and can be tilted, puckered or even three-dimensional. Either may be a saddle. One under which a bond of the slab has parted counts apart, as reacted. Reactions, alloying and defects weren't searched for. But for their difference, the energies are of the lower of flat and heaped, and a positive binding is a gain.", "known_errors": "This method missed our own marks against measurements. In r²SCAN+rVV10, dimers' binding on metals had a median error of 47% (0.09 eV; always guessing the measured median gives 34%), too strong in 6 of 14, with the right sign in 10 of 11 changes over 0.1 eV. Lone atoms' binding, nearly all on metals, had a median error of 26% (0.53 eV; always guessing the measured median gives 15%), too strong in 21 of 26, with the right sign in 48 of 62 changes over 0.1 eV. Whether the flat cluster of six is the lower gave the observed wetting in 50 of 59 pairs, and wrongly said 'wets' in 9 and 'does not wet' in 0, while guessing that metals alone are wetted gets 50. No nitride, silica or passivated face was among these. A search of twice the effort from another seed, on 25 random pairs of this sort, ended over 0.1 eV lower for 8 of 129 structures and as much higher for 1 (by at most 1.2 eV, or 11% of that one's binding against free atoms). It found 6 forms that the first hadn't, and missed 3. With a denser mesh (and a metal one layer thicker) or a wider sheet, the binding per atom of 12 clusters of four against free atoms moved by at most 0.09 eV (2%). Heaped less flat moved by at most 0.11 eV (10% of its mean size), but for one case whose new search missed the lowest heap, by 2.0 eV.", "doubts": ["Some of these results are doubtful; see the notes after them."], "energies_eV": {"heaped less flat, for the whole cluster (positive if flat is lower)": {"r²SCAN+rVV10": 0.19, "PBEsol": 0.38, "rev-vdW-DF2": 0.15}, "binding per atom, against lone adatoms": {"r²SCAN+rVV10": 0.67, "PBEsol": 0.58, "rev-vdW-DF2": 0.57}, "binding of the last atom, against a lone adatom": {"r²SCAN+rVV10": 1.27, "PBEsol": 1.11, "rev-vdW-DF2": 1.12}, "energy per atom over the bulk metal": {"r²SCAN+rVV10": 2.32, "PBEsol": 2.16, "rev-vdW-DF2": 2.11}, "binding per atom, against free atoms": {"r²SCAN+rVV10": 3.79, "PBEsol": 4.25, "rev-vdW-DF2": 3.79}}, "agreement_on_the_sign": {"heaped less flat, for the whole cluster (positive if flat is lower)": "all 3 methods agree", "binding per atom, against lone adatoms": "all 3 methods agree"}, "reacted_over_the_lowest_intact_in_r²SCAN+rVV10_eV": -0.07, "structures_in_r²SCAN+rVV10": {"surface_cell_ang": [[14.74, 0.0], [7.37, 12.76]], "flat": {"shape": "planar", "raised_atoms": 0, "distances_between_neighbours_ang": [2.63, 2.63, 2.89], "each_atom's_nearest_in_the_slab_ang": ["Se 2.44, Se 2.45", "Se 2.35, Se 2.54", "Se 2.35, Se 2.55"], "heights_over_the_clean_slab's_highest_atom_but_H_ang": [1.46, 1.53, 1.53], "largest_move_of_a_slab_atom_but_H_ang": 0.32, "bader_charge_e": -0.26, "atoms'_Hirshfeld_moments_muB": [0.0, 0.0, 0.0], "moment_of_the_cell_muB": 0.0, "highest_filled_and_lowest_empty_level_on_the_mesh_from_the_vacuum_eV": [-5.15, -4.83], "binding_within_the_cluster_lifted_off_and_frozen_eV": 6.34, "binding_of_that_frozen_cluster_to_the_slab_eV": 5.04, "distance_to_its_periodic_image_ang": 11.9, "atoms_from_its_middle_ang": ["Pt 1.27 -0.73 -0.05", "Pt -1.36 -0.88 0.02", "Pt 0.09 1.62 0.03"], "nearest_slab_atoms_ang": ["Se -0.75 0.43 -1.82", "Se 1.18 -2.69 -1.51", "Se 2.93 0.32 -1.51", "Se -2.52 -2.62 -1.42", "Se 1.01 3.50 -1.41", "Pt 1.14 -0.65 -3.03", "Pt -0.78 2.62 -2.97", "Pt -2.66 -0.62 -2.98"]}, "heaped": {"shape": "planar", "raised_atoms": 1, "distances_between_neighbours_ang": [2.45, 2.47, 2.54], "each_atom's_nearest_in_the_slab_ang": ["Se 2.39", "Se 2.34, Se 2.59, Pt 2.65", "Se 3.76"], "heights_over_the_clean_slab's_highest_atom_but_H_ang": [1.98, 1.16, 3.34], "largest_move_of_a_slab_atom_but_H_ang": 0.62, "bader_charge_e": -0.18, "atoms'_Hirshfeld_moments_muB": [0.0, 0.0, 0.0], "moment_of_the_cell_muB": 0.0, "highest_filled_and_lowest_empty_level_on_the_mesh_from_the_vacuum_eV": [-5.4, -4.98], "binding_within_the_cluster_lifted_off_and_frozen_eV": 7.38, "binding_of_that_frozen_cluster_to_the_slab_eV": 3.81, "distance_to_its_periodic_image_ang": 12.5, "atoms_from_its_middle_ang": ["Pt -0.05 1.45 -0.18", "Pt 0.56 -0.88 -1.00", "Pt -0.51 -0.57 1.18"], "nearest_slab_atoms_ang": ["Se 2.51 0.07 -1.88", "Se 0.13 2.87 -2.10", "Se 0.20 -3.25 -1.99", "Pt -0.02 -1.28 -3.55", "Se -1.86 -0.19 -2.30"]}, "reacted": {"shape": "planar", "distances_between_neighbours_ang": [2.62, 2.65, 2.72], "each_atom's_nearest_in_the_slab_ang": ["Se 2.32", "Se 2.30, Pt 2.62", "Se 2.39, Se 2.39"], "heights_over_the_clean_slab's_highest_atom_but_H_ang": [1.88, 1.15, 1.39], "slab_bonds_parted": {"Pt–Se": 1}, "largest_move_of_a_slab_atom_but_H_ang": 0.81, "bader_charge_e": -0.27, "atoms'_Hirshfeld_moments_muB": [0.0, 0.0, 0.0], "moment_of_the_cell_muB": 0.0, "highest_filled_and_lowest_empty_level_on_the_mesh_from_the_vacuum_eV": [-5.08, -4.79], "distance_to_its_periodic_image_ang": 12.1, "atoms_from_its_middle_ang": ["Pt 1.16 -0.94 0.40", "Pt -1.34 -0.61 -0.32", "Pt 0.18 1.55 -0.08"], "nearest_slab_atoms_ang": ["Se -3.26 0.43 -1.02", "Se 1.20 0.09 -1.68", "Se -0.83 3.34 -1.30", "Pt -0.66 -0.97 -2.83", "Se -0.78 -3.01 -1.43", "Pt 1.06 2.36 -2.81", "Se 2.92 -2.97 -1.57"]}}, "lone_adatom": {"binding_against_the_free_atom_eV": {"r²SCAN+rVV10": 3.13, "PBEsol": 3.67, "rev-vdW-DF2": 3.22}, "in_r²SCAN+rVV10": {"each_atom's_nearest_in_the_slab_ang": ["Se 2.46, Se 2.46, Se 2.47"], "heights_over_the_clean_slab's_highest_atom_but_H_ang": [1.31], "largest_move_of_a_slab_atom_but_H_ang": 0.19, "bader_charge_e": -0.05, "atoms'_Hirshfeld_moments_muB": [0.0], "moment_of_the_cell_muB": 0.0, "highest_filled_and_lowest_empty_level_on_the_mesh_from_the_vacuum_eV": [-5.36, -4.84]}}, "free_atom's_unpaired_electrons": {"r²SCAN+rVV10": 2.0, "PBEsol": 2.0, "rev-vdW-DF2": 2.0, "HSE06+D3(BJ)": 2.0}, "bulk_metal_cohesive_energy_eV": {"r²SCAN+rVV10": 6.11, "PBEsol": 6.41, "rev-vdW-DF2": 5.9}, "clean_slab_in_r²SCAN+rVV10": {"band_edges_from_the_vacuum_on_a_3x3_mesh_through_Gamma_eV": [-5.95, -4.36]}, "other_runs": "Those of the lone adatom, the clean slab and the other references are in this pair's record of two atoms, and each smaller cluster's in its own.", "notes_on_the_results": {"doubts": ["With 1, 2 and 3 Pt a reacted structure lies lower in r²SCAN+rVV10, so the intact ones that the energies use are only metastable.", "The program questioned the state or energy of the free atom in PBEsol (fractionally_occupied_shell) and the free atom in rev-vdW-DF2 (fractionally_occupied_shell)."]}, "run_times": ["relaxations with a learned potential, and not DFT, 4 runs (51 atoms): 1 to 8 s each on one shared H100.", "search for a cluster's structures on the learned potential PET-MAD-S v1.6.0 (51 atoms): 133 s on 8 vCPUs (Intel Xeon).", "search for a cluster's structures on the learned potential PET-OMat-S v1.0.0 (51 atoms): 184 s on 8 vCPUs (AMD EPYC).", "r²SCAN+rVV10 points of a first look at a cluster, in the DFT code, 10 runs (51 atoms): 96 to 257 s each on 8 vCPUs (AMD EPYC, AMD EPYC 9755, Intel Xeon).", "r²SCAN+rVV10 points of a first look at a cluster (first steps chosen on PET-MAD-S v1.6.0, corrected to them), in the DFT code, 4 runs (51 atoms): 181 to 256 s each on 8 vCPUs (AMD EPYC 9755, Intel Xeon).", "r²SCAN+rVV10 points of a first look at a cluster (first steps chosen on PET-OMat-S v1.0.0, corrected to them), in the DFT code, 8 runs (51 atoms): 110 to 537 s each on 8 vCPUs (AMD EPYC, AMD EPYC 9755, Intel Xeon).", "r²SCAN+rVV10 points that relax a cluster (first steps chosen on PET-MAD-S v1.6.0, corrected to them), in the DFT code (51 atoms): 135 s on 8 vCPUs (Intel Xeon).", "r²SCAN+rVV10 points that relax a cluster, in the DFT code, 6 runs (51 atoms): 55 to 271 s each on 8 vCPUs (AMD EPYC, Intel Xeon).", "r²SCAN+rVV10 points that relax a cluster (first steps chosen on PET-OMat-S v1.0.0, corrected to them), in the DFT code (51 atoms): 78 s on 8 vCPUs (Intel Xeon).", "r²SCAN+rVV10 points that relax a cluster, with the search for lower states (first steps chosen on PET-MAD-S v1.6.0, corrected to them), in the DFT code (51 atoms): 809 s on 16 vCPUs (AMD EPYC).", "r²SCAN+rVV10 points that relax a cluster, with the search for lower states, in the DFT code, 2 runs (51 atoms): 723 to 1,197 s each on 16 vCPUs (AMD EPYC, Intel Xeon).", "PBEsol points that relax a cluster, with the search for lower states (first steps chosen on PET-MAD-S v1.6.0, corrected to them), in the DFT code (51 atoms): 153 s on 16 vCPUs (AMD EPYC).", "rev-vdW-DF2 points that relax a cluster, with the search for lower states (first steps chosen on PET-MAD-S v1.6.0, corrected to them), in the DFT code (51 atoms): 512 s on 16 vCPUs (Intel Xeon).", "r²SCAN+rVV10 single points of a cluster lifted off its slab, with the search for lower states, in the DFT code, 2 runs (3 atoms): 189 to 363 s each on 8 vCPUs (AMD EPYC, Intel Xeon).", "PBEsol points that relax a cluster, with the search for lower states, in the DFT code (51 atoms): 185 s on 16 vCPUs (AMD EPYC).", "rev-vdW-DF2 points that relax a cluster, with the search for lower states, in the DFT code (51 atoms): 203 s on 16 vCPUs (AMD EPYC)."]}